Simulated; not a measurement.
{"series": "Sc in place of Ir at the dislocations of Ir", "what_changes": "the dislocation", "about": "These values are gathered from the members' own records, and the series may have further members that aren't given here. A pair of members is compared in the methods that have both. The methods disagree on it if two put it in opposite orders, each by more than any stated margin, and it's otherwise too close to tell if one is within that margin. Signs are counted likewise. A percentage is null where the mean size is within the margin. Agreement between methods doesn't show that they're right.", "quantities": [{"quantity": "the binding energy at the best place found, in eV (positive for attraction)", "methods_and_checks": ["Plane-wave PAW DFT, on periodic arrays of dislocations 1 to 4 nm apart. PBEsol relaxed the structures, or RPBE those of Fe, Co and Ni, and the other methods are single points. This kind of calculation narrowly missed its check against measurements. r²SCAN gave 9 of 13 bindings within a factor of 1.5 (median error 18%), while H in Al, N in Fe, O in Ta and Ag in Al were 36 to 70% too weak. Differences between like cases had 13 of 16 signs right, but a median error of 53%, where 50% was allowed. That covers only the hosts Al, Fe, Ni, Cu, Ag, Ta and W."], "members": [{"member": "1/2⟨110⟩ 60° dislocation", "PBEsol": 0.9}, {"member": "1/2⟨110⟩ edge dislocation"}]}]}